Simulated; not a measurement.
{"formula": "CrPd4Pt3", "space_group": "Immm", "property": "altermagnetism and spin splitting", "method": {"name": "r²SCAN", "program": "dft", "known_error": "Its classing of a given order agreed with a second analysis for all 137 antiferromagnets in our tests, so it is as sure as the calculated order and structure."}, "notes": ["The values leave out spin–orbit coupling.", "The remaining notes are on the crystal's structure and ground state.", "r²SCAN can give a metal moments that are too large, or that the real one lacks, and can choose the wrong order."], "structure": {"cell": {"a": 3.882, "b": 3.912, "c": 15.674}, "sites": [["Cr", "2a", 0, 0, 0], ["Pd", "4i", 0, 0, 0.2518], ["Pd", "4j", 0.5, 0, 0.1235], ["Pt", "2c", 0.5, 0.5, 0], ["Pt", "4j", 0.5, 0, 0.3794]], "relaxed_in": "r²SCAN", "starting_structure": "a guess, made by putting other elements into another crystal's structure, and relaxing or resizing it with learned potentials"}, "values": {"is_altermagnet": false, "largest_spin_moment_within_a_sphere_μB": 3.11}, "ground_state": {"method": "r²SCAN", "program": "dft", "energy_above_hull_meV_per_atom": 0, "magnetic_order": "antiferromagnetic"}, "notes_on_the_results": {"notes": ["In the calculated order, spins are opposed in all of the Cr–Cr pairs at 3.88 Å and in all at 3.91 Å. The real crystal's pattern can be another.", "It isn't an altermagnet, since a translation takes one spin's atoms to the other's, which makes the two spins' bands the same at every k-point. None of the orders that were searched is one."]}}